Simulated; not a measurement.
{"formula": "Fr2US3", "space_group": "C2/m", "property": "effective masses", "method": {"name": "r²SCAN+rVV10 without spin–orbit coupling or phonons, as the bare bands' conductivity masses, averaged over each edge's carriers at 300 K", "program": "The DFT code and BoltzTraP2 26.3.1"}, "notes": ["A carrier's mass is the harmonic mean over directions.", "The distance to the next band is the least at one k-point, among the states within 0.1 eV of the edge.", "A density-of-states mass is that of one band with both spins which would hold as many carriers.", "The moments are held in their order, which a real crystal may have lost at 300 K. Another order, even of nearly the same energy, can halve or double a heavy mass.", "Values are capped at 50 mₑ. A heavier mass is only rough, and the interpolation's noise can make it far too light.", "In reality an actinide's 5f bands are much changed by spin–orbit coupling and by correlation, which are left out, so the figures for any edge that is made of them are only a rough guide.", "Coordinates of k are in the reciprocal axes of the conventional cell.", "The remaining notes are on the crystal's structure and ground state.", "Nearly all the compounds of Fr from which the hull is built are copies of like elements' compounds, so a missing competing phase is likelier than usual.", "A partly filled 5f shell has several states in r²SCAN, and a calculation can end in one that is up to 0.1 eV per atom above the lowest, with another gap and another ranking of the magnetic orders.", "The ground state's moments on uranium are the spins alone, without the orbital moments that spin–orbit coupling brings. The real moments on uranium, and their order, may be quite different, or they may vanish.", "r²SCAN+rVV10 can choose the wrong magnetic order, or give one to a crystal that really has none."], "caution": "Some of these results are doubtful; see the notes after them.", "values": {"electron_mass_mₑ": 16, "electron_masses_by_direction_mₑ": {"along b": 8.2, "along a": 18, "normal to the ab plane": "over 50"}, "electron_density_of_states_mass_mₑ": 6.8, "effective_density_of_conduction_states_at_300_K_per_cm3": 4.5e+20, "conduction_bottom_at": "zone-boundary point k = (0, 1, 0.5)", "distance_to_the_next_conduction_band_of_its_spin_eV": 0.06, "distance_to_the_conduction_bottom_of_the_other_spin_eV": 1.01, "hole_mass_mₑ": 5.4, "hole_masses_by_direction_mₑ": {"along a": 2.0, "normal to the ab plane": 33, "along b": "over 50"}, "hole_density_of_states_mass_mₑ": 7.2, "effective_density_of_valence_states_at_300_K_per_cm3": 4.8e+20, "valence_top_at": "near k = (0.29, 0, −0.29)", "distance_to_the_next_valence_band_of_its_spin_eV": 0.0, "distance_to_the_valence_top_of_the_other_spin_eV": 1.11}, "structure": {"cell": {"a": 7.574, "b": 12.998, "c": 8.617, "beta": 107.17}, "sites": [["Fr", "2a", 0, 0, 0], ["Fr", "2d", 0, 0.5, 0.5], ["Fr", "4g", 0, 0.3514, 0], ["U", "4h", 0, 0.168, 0.5], ["S", "4i", 0.1587, 0, 0.6813], ["S", "8j", 0.236, 0.2035, 0.3092]], "relaxed_in": "r²SCAN+rVV10", "starting_structure": "a guess, made by putting other elements into another crystal's structure, with its cell estimated from like compounds, by learned potentials and a fit to DFT's volumes"}, "ground_state": {"method": "r²SCAN+rVV10", "program": "dft", "energy_above_hull_meV_per_atom": 0, "magnetic_order": "ferromagnetic", "kind_of_order_is_decided_in_this_method": false}, "notes_on_the_results": {"notes": ["Electrons, whose edge lies at the zone-boundary point k = (0, 1, 0.5): 8.19 mₑ along b, 17.8 along a and 160 normal to the ab plane, with a harmonic mean of 16.3. Their density-of-states mass, that of one band with both spins which would hold as many carriers as all their valleys do, is 6.85 mₑ. At the edge's own wavevector, the next band of its spin lies 0.29 eV higher. Among the states within 0.1 eV of the edge, that vertical distance falls to about 0.06 eV. The other spin's edge lies about 1.01 eV higher.", "Holes, whose edge lies at a point near k = (0.29, 0, −0.29): 1.96 mₑ along a, 33.2 normal to the ab plane and 51 along b, with a harmonic mean of 5.35. Their density-of-states mass, that of one band with both spins which would hold as many carriers as all their valleys do, is 7.19 mₑ. At the edge's own wavevector, the next band of its spin lies 0.24 eV lower. Among the states within 0.1 eV of the edge, that vertical distance falls to zero. The other spin's edge lies about 1.11 eV lower.", "HSE06 puts the conduction bottom at zone-boundary point k = (0.5, 0.5, −0.5), so the electrons' masses may differ from these.", "HSE06 puts the valence top at zone-boundary point k = (0.5, 0.5, −0.5), so the holes' masses may differ from these.", "The gap of these bands, 0.59 eV, is well under HSE06's, 2.47, so their edges may be other states than the real ones, or have other shapes.", "The remaining notes are on the crystal's structure and ground state.", "The magnetic order is undecided, since the states that were compared may fill their orbitals differently.", "r²SCAN puts the filled 5f levels of uranium too high and the empty ones too low, so the real gap may be much wider than r²SCAN's. Spin–orbit coupling, which is left out, splits the 5f bands of uranium, and may change the band gap markedly."], "on_the_method": {"known_error": "We have no test on magnets or on bands as narrow as its electrons' and holes', whose masses depend strongly on the functional, and whose real carriers often hop as small polarons."}}, "run_times": {"this_property": ["r²SCAN+rVV10 single point with band energies, 6 runs (12 atoms, 100 k-points, spin-polarised): from 3.3 min (bands at 55 k-points) to 6.0 min (bands at 1 k-point) on 16 vCPUs, summing to 26 min.", "BoltzTraP2, band interpolation and Boltzmann transport (12 atoms, 8 bands, 561 irreducible k-points): 5 s on 4 vCPUs (AMD EPYC).", "Together these used 6.9 vCPU-hours."]}}